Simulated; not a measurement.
{"formula": "NaCrPo2", "space_group": "P-3m1", "property": "band gap", "method": {"name": "HSE06, without phonons or spin–orbit coupling", "program": "dft", "known_error": "In our tests HSE06 and r²SCAN disagreed on which magnets are half-metals, as on Co₂MnSi and Co₂FeSi, and we have no test of one spin's gap against measurement."}, "notes": ["HSE06 exaggerates a metal's splitting of the spins, and can make a half-metal of one that really has no such gap, or no moments.", "The calculation keeps the crystal's symmetry, so it could miss a gap that needs orbitals or charges to order, or atoms to pair.", "The remaining notes are on the crystal's structure and ground state.", "Nearly all the compounds of Po from which the hull is built are copies of like elements' compounds, so a missing competing phase is likelier than usual.", "r²SCAN+rVV10 can give a metal moments that are too large, or that the real one lacks, and can choose the wrong order."], "caution": "The crystal's structure or ground state is in some doubt; see the notes after the results.", "values": {"band_gap_eV": 0.0, "gap_of_one_spin_eV": 2.27}, "structure": {"cell": {"a": 4.19, "c": 7.459}, "sites": [["Na", "1a", 0, 0, 0], ["Cr", "1b", 0, 0, 0.5], ["Po", "2d", "1/3", "2/3", 0.2946]], "relaxed_in": "r²SCAN+rVV10", "starting_structure": "a guess, made by putting other elements into another crystal's structure, with its cell estimated from like compounds, by learned potentials and a fit to DFT's volumes"}, "ground_state": {"method": "r²SCAN+rVV10", "program": "dft", "energy_above_hull_meV_per_atom": 0, "band_gap_eV": 0.0, "band_gap_with_spin_orbit_eV": 0.0, "magnetic_order": "ferromagnetic", "kind_of_order_is_decided_in_this_method": false}, "notes_on_the_results": {"notes": ["The valence and conduction bands overlap, by at least 0.30 eV.", "It is a half-metal in HSE06: the minority spin has a gap of 2.27 eV, with the Fermi level about 0.3 eV above the gap's lower edge.", "In r²SCAN+rVV10 it is a half-metal too.", "The remaining notes are on the crystal's structure and ground state.", "The magnetic order is undecided, since the lowest states are too close to rank with confidence.", "Spin–orbit coupling takes the ground state's density of states at the Fermi level from 0.12 to 0.35 per eV per atom."]}, "run_times": {"this_property": ["HSE06 single point with band energies (4 atoms, 196 k-points, bands at 5 k-points, spin-polarised): 68 s on 16 vCPUs (Intel Xeon).", "HSE06 single point (4 atoms, 196 k-points, spin-polarised): 18 s on 16 vCPUs (AMD EPYC).", "Together these used 23 vCPU-minutes."]}}